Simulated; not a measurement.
{"material": "Cmcm Ta₃N₅(001) on Pnma Sr₂Si(001)", "family": "junctions of semiconductors and insulators", "design": {"substrate": "Sr2Si", "film": "Ta3N5", "fit": 1}, "method": "One abrupt interface between two stoichiometric slabs in vacuum, at 0 K, with the film strained to the substrate. Indices are on the axes of each space group's standard setting. Each crystal was relaxed beforehand in r²SCAN+rVV10 in VASP. The learned potential PET-MAD ranked its faces and endings, and with D3 chose the arrangement, and but for magnetic metals and some other magnets set the film's thinning and inner displacements and each slab's far face, which DFT holds as they are. r²SCAN+rVV10 in our DFT code (PAW, 480 eV, dipole correction) relaxed up to 6 Å on each side of the interface, and the same atoms of each slab alone, for up to three pairs of endings. The values are those of the pair with the highest work of separation less the cost of its two cuts, which is the potential's less what the bare slabs gain in DFT. Band edges are those of the unstrained bulk crystals in HSE06, plus any spin–orbit shift from r²SCAN in VASP, lined up by the atoms' potentials in each slab's middle, and followed to the interface along any field there.", "check_against_measurements": {"summary": "The valence offsets were compared with published measurements on 103 pairs, whatever face was measured, and the conduction offsets on 40, many of them derived from measured gaps. They were 0.91 and 0.93 eV off (root mean square). Half of the valence offsets were within 0.38 eV, but 19 missed by over 1 eV, and the worst by 3.9 eV. Sorted afterwards, those with a face that is said to be made neutral by a partly filled plane, or with a warning of a field, did no better than predicting no change, and those with a gap of over 6 eV were about 1.2 eV off. The work and the dipole are unchecked. About a fifth of the library was added after this comparison: most of its magnets, ordered alloys and semimetals, every crystal of over 24 atoms, and those with Pr, Nd or a noble gas.", "properties": {"valence offset": {"bar": "missed, with a mean error in a change of 0.92 eV, against a bar of 0.35 and 1.76 for predicting no change", "least_change_taken_as_resolved": "0.95 eV"}, "conduction offset": {"bar": "missed, with a mean error in a change of 0.70 eV, against a bar of 0.35 and 1.42 for predicting no change", "least_change_taken_as_resolved": "0.95 eV"}}}, "known_limit": "Our DFT code often warns that a k-mesh, which is shifted off Γ, lacks the crystal's symmetry. For 107 bulk crystals with that warning, the HSE06 gaps were within 0.1 eV of VASP's. Its effect on the slabs is untested.", "warnings": ["Nothing tests how far the two crystals would react in time, or whether this interface could be grown. Other faces, endings or oxygen contents can give very different values."], "caution": "Some of these results are doubtful; see the notes after them.", "substrate": {"formula": "Sr2Si", "space_group": "Pnma", "lattice_lengths_A": [8.091, 5.12, 9.56], "face": "(001)", "cells_in_the_ending": 1, "outer_planes_before_relaxing": "Sr, SrSi at 0.8 Å, SrSi at 2.5 Å", "on_the_relaxed_bare_face": "each element's outermost atom lies at a depth of 0.0 Å for Sr and 0.8 Å for Si", "hse06_gap_eV": 0.79, "r2scan_rvv10_gap_without_spin_orbit_coupling_eV": 0.59, "spin_orbit_coupling_included": true, "bare_ionisation_energy_eV": 2.72, "bare_electron_affinity_eV": 1.93}, "film": {"formula": "Ta3N5", "space_group": "Cmcm", "lattice_lengths_A": [3.874, 10.24, 10.272], "face": "(001)", "cells_in_the_ending": 1, "outer_planes_before_relaxing": "TaN, N at 0.6 Å, TaN at 2.0 Å", "on_the_relaxed_bare_face": "each element's outermost atom lies at a depth of 0.0 Å for N and 0.2 Å for Ta", "note": "The lattice lengths are the unstrained crystal's, and the bare levels the strained film's.", "hse06_gap_eV": 2.24, "r2scan_rvv10_gap_without_spin_orbit_coupling_eV": 1.58, "spin_orbit_coupling_included": true, "bare_ionisation_energy_eV": 5.21, "bare_electron_affinity_eV": 2.97}, "fit": "4 cells of Ta₃N₅(001) on 2 of Sr₂Si(001), with [100] along [100], in 82.9 Å² and 220 atoms; the film is strained by +4.4% and +0.0% in the plane and −1.4% along its normal", "values": {"valence_offset_eV": -2.08, "conduction_offset_eV": -0.63, "work_of_separation_J_per_m2": 1.89, "shortest_distance_across_A": 1.99, "interface_dipole_eV": 0.41, "alignment": "staggered (type II), with the lower conduction edge in Ta₃N₅ and the higher valence edge in Sr₂Si"}, "standard_errors": {"valence_offset_eV": 0.2, "conduction_offset_eV": 0.2, "interface_dipole_eV": 0.2}, "definitions": {"valence_offset_eV": "The film's valence edge less the substrate's.", "conduction_offset_eV": "The film's conduction edge less the substrate's.", "work_of_separation_J_per_m2": "The energy to part the interface into two relaxed slabs, with the film still strained.", "shortest_distance_across_A": "The shortest distance between an atom of the substrate and one of the film.", "interface_dipole_eV": "How far joining raises the film's levels against the substrate's, from where a common vacuum level puts them.", "standard_errors": "Rough allowances for tied endings, a field in a slab, charge in r²SCAN's bands or a semimetal's gap on the k-mesh. They aren't statistical, and leave out the method's own error."}, "search": ["the learned potential PET-MAD, with D3's dispersion, relaxed 32 placings, and has a work of separation of 1.93 J/m² for this one", "Sr₂Si ends, before relaxing and in one cell of its face, in Sr, SrSi at 0.8 Å, SrSi at 2.5 Å", "Ta₃N₅ ends, before relaxing and in one cell of its face, in TaN, N at 0.6 Å, TaN at 2.0 Å"], "other_endings": [], "bonding": "shortest distance across 1.99 Å (N–Si, the film's atom first); contacts within 1.17 times their covalent radii and 0.7 Å of both atoms' shortest: N–Si 1.2 per nm² at 1.99 Å, N–Sr 10.9 per nm² at 2.37–2.82 Å, Ta–Si 2.4 per nm² at 2.60–2.63 Å, Ta–Sr 1.2 per nm² at 3.25 Å", "structure": {"cell_A": [[0.0, 8.091, 0.0], [-10.241, 0.0, 0.0], [0.0, 0.0, 61.44]], "symbols": "Sr Si Sr Sr Si Sr Sr Si Sr Sr Si Sr Sr Si Sr Sr Si Sr Sr Si Sr Sr Si Sr Sr Si Sr Sr Si Sr Sr Si Sr Sr Si Sr Sr Si Sr Sr Si Sr Sr Si Sr Sr Si Sr Sr Si Sr Sr Si Sr Sr Si Sr Sr Si Sr Ta N N Ta N N N Ta Ta N N Ta N N N Ta Ta N N Ta N N N Ta Ta N N Ta N N N Ta Ta N N Ta N N N Ta Ta N N Ta N N N Ta Ta N N Ta N N N Ta Ta N N Ta N N N Ta Ta N N Ta N N N Ta Ta N N Ta N N N Ta Ta N N Ta N N N Ta Ta N N Ta N N N Ta Ta N N Ta N N N Ta Ta N N Ta N N N Ta Ta N N Ta N N N Ta Ta N N Ta N N N Ta Ta N N Ta N N N Ta Ta N N Ta N N N Ta Ta N N Ta N N N Ta Ta N N Ta N N N Ta", "substrate_atoms": 60, "positions_from_the_learned_potential_A": [[-1.28, 3.73, 6.84], [-3.84, 2.08, 7.62], [-3.85, 7.06, 7.47], [-1.28, 1.16, 9.21], [-1.29, 6.07, 9.26], [-3.84, 4.01, 10.05], [-3.84, 8.0, 11.5], [-1.28, 2.05, 12.21], [-1.28, 5.27, 12.45], [-3.84, 2.82, 13.94], [-3.84, 6.04, 14.17], [-1.28, 0.15, 14.87], [-1.28, 4.2, 16.3], [-3.84, 1.99, 16.99], [-3.84, 6.86, 17.23], [-1.28, 1.23, 18.72], [-1.28, 6.1, 18.95], [-3.84, 3.89, 19.65], [-3.84, 7.94, 21.08], [-1.28, 2.05, 21.77], [-1.28, 5.27, 22.01], [-3.84, 2.82, 23.5], [-3.84, 6.04, 23.73], [-1.23, 0.18, 24.37], [-1.19, 4.18, 25.78], [-3.94, 1.92, 26.42], [-3.69, 6.77, 26.82], [-1.51, 1.68, 28.23], [-1.28, 5.5, 28.85], [-4.19, 3.98, 29.49], [-6.4, 3.73, 6.84], [-8.96, 2.08, 7.62], [-8.97, 7.06, 7.47], [-6.4, 1.16, 9.21], [-6.41, 6.07, 9.26], [-8.96, 4.01, 10.05], [-8.96, 8.0, 11.5], [-6.4, 2.05, 12.21], [-6.4, 5.27, 12.45], [-8.96, 2.82, 13.94], [-8.96, 6.04, 14.17], [-6.4, 0.15, 14.87], [-6.4, 4.2, 16.3], [-8.96, 1.99, 16.99], [-8.96, 6.86, 17.23], [-6.4, 1.23, 18.72], [-6.4, 6.1, 18.95], [-8.96, 3.89, 19.65], [-8.96, 7.94, 21.08], [-6.4, 2.05, 21.77], [-6.4, 5.27, 22.01], [-8.96, 2.82, 23.5], [-8.96, 6.04, 23.73], [-6.44, 0.1, 24.56], [-6.4, 4.1, 25.73], [-9.0, 1.95, 26.51], [-9.13, 6.99, 27.14], [-6.11, 0.92, 28.5], [-6.4, 5.96, 28.19], [-8.34, 3.72, 29.04], [-6.43, 1.79, 54.4], [-6.93, 3.82, 54.6], [-9.79, 3.82, 53.94], [-8.15, 3.82, 52.87], [-7.51, 1.8, 52.75], [-9.64, 3.8, 51.39], [-6.94, 3.82, 50.99], [-6.36, 1.78, 50.81], [-8.73, 3.81, 49.58], [-8.17, 1.79, 49.46], [-5.46, 1.82, 49.0], [-7.04, 1.75, 47.68], [-7.64, 3.82, 47.68], [-5.46, 1.81, 46.36], [-8.17, 1.79, 45.89], [-8.73, 3.81, 45.77], [-6.35, 1.8, 44.52], [-6.91, 3.82, 44.4], [-9.62, 3.79, 43.94], [-8.05, 3.86, 42.61], [-7.45, 1.8, 42.62], [-9.62, 3.8, 41.29], [-6.91, 3.82, 40.83], [-6.36, 1.79, 40.71], [-8.73, 3.81, 39.46], [-8.17, 1.79, 39.34], [-5.46, 1.82, 38.87], [-7.04, 1.75, 37.55], [-7.64, 3.82, 37.55], [-5.46, 1.81, 36.23], [-8.17, 1.79, 35.77], [-8.73, 3.81, 35.64], [-6.48, 1.73, 34.5], [-6.9, 3.86, 34.32], [-9.62, 3.78, 33.82], [-7.94, 3.83, 32.47], [-7.68, 1.79, 32.76], [-9.39, 3.99, 31.16], [-6.52, 3.47, 30.96], [-5.74, 1.81, 31.68], [-1.31, 7.86, 54.4], [-1.81, 1.8, 54.6], [-4.67, 1.8, 53.94], [-3.03, 1.8, 52.87], [-2.39, 7.87, 52.75], [-4.52, 1.78, 51.39], [-1.82, 1.8, 50.99], [-1.24, 7.85, 50.81], [-3.61, 1.79, 49.58], [-3.05, 7.86, 49.46], [-0.34, 7.89, 49.0], [-1.91, 7.82, 47.68], [-2.52, 1.8, 47.68], [-0.34, 7.88, 46.36], [-3.05, 7.86, 45.89], [-3.61, 1.78, 45.77], [-1.23, 7.87, 44.52], [-1.79, 1.8, 44.4], [-4.5, 1.77, 43.94], [-2.93, 1.84, 42.61], [-2.33, 7.86, 42.62], [-4.5, 1.78, 41.29], [-1.79, 1.8, 40.83], [-1.24, 7.86, 40.71], [-3.61, 1.79, 39.46], [-3.05, 7.86, 39.34], [-0.34, 7.89, 38.87], [-1.91, 7.82, 37.55], [-2.52, 1.8, 37.55], [-0.34, 7.88, 36.23], [-3.05, 7.86, 35.77], [-3.61, 1.78, 35.64], [-1.28, 7.83, 34.44], [-1.91, 1.78, 34.25], [-4.69, 1.77, 33.47], [-2.79, 1.75, 32.24], [-2.23, 7.82, 32.4], [-4.07, 1.81, 30.73], [-1.28, 1.78, 30.76], [-0.97, 7.74, 30.79], [-6.43, 5.84, 54.4], [-6.93, 7.86, 54.6], [-9.79, 7.86, 53.94], [-8.15, 7.87, 52.87], [-7.51, 5.84, 52.75], [-9.64, 7.85, 51.39], [-6.94, 7.87, 50.99], [-6.36, 5.83, 50.81], [-8.73, 7.86, 49.58], [-8.17, 5.84, 49.46], [-5.46, 5.86, 49.0], [-7.04, 5.8, 47.68], [-7.64, 7.86, 47.68], [-5.46, 5.86, 46.36], [-8.17, 5.84, 45.89], [-8.73, 7.85, 45.77], [-6.35, 5.84, 44.52], [-6.91, 7.87, 44.4], [-9.62, 7.84, 43.94], [-8.05, 7.91, 42.61], [-7.45, 5.84, 42.62], [-9.62, 7.85, 41.29], [-6.91, 7.87, 40.83], [-6.36, 5.83, 40.71], [-8.73, 7.86, 39.46], [-8.17, 5.84, 39.34], [-5.46, 5.86, 38.87], [-7.04, 5.8, 37.55], [-7.64, 7.86, 37.55], [-5.46, 5.86, 36.23], [-8.17, 5.84, 35.77], [-8.73, 7.85, 35.64], [-6.35, 5.83, 34.42], [-6.92, 7.84, 34.34], [-9.65, 7.85, 33.82], [-8.15, 7.94, 32.5], [-7.36, 5.9, 32.42], [-9.4, 7.72, 31.02], [-6.45, 0.09, 30.98], [-6.21, 6.27, 30.79], [-1.31, 3.82, 54.4], [-1.81, 5.84, 54.6], [-4.67, 5.84, 53.94], [-3.03, 5.84, 52.87], [-2.39, 3.82, 52.75], [-4.52, 5.83, 51.39], [-1.82, 5.84, 50.99], [-1.24, 3.8, 50.81], [-3.61, 5.84, 49.58], [-3.05, 3.81, 49.46], [-0.34, 3.84, 49.0], [-1.91, 3.77, 47.68], [-2.52, 5.84, 47.68], [-0.34, 3.83, 46.36], [-3.05, 3.81, 45.89], [-3.61, 5.83, 45.77], [-1.23, 3.82, 44.52], [-1.79, 5.84, 44.4], [-4.5, 5.82, 43.94], [-2.93, 5.89, 42.61], [-2.33, 3.82, 42.62], [-4.5, 5.82, 41.29], [-1.79, 5.84, 40.83], [-1.24, 3.81, 40.71], [-3.61, 5.84, 39.46], [-3.05, 3.81, 39.34], [-0.34, 3.84, 38.87], [-1.91, 3.77, 37.55], [-2.52, 5.84, 37.55], [-0.34, 3.83, 36.23], [-3.05, 3.81, 35.77], [-3.61, 5.83, 35.64], [-1.22, 3.81, 34.42], [-1.78, 5.83, 34.28], [-4.48, 5.85, 33.8], [-2.96, 5.83, 32.42], [-2.33, 3.82, 32.44], [-4.43, 5.86, 31.12], [-1.62, 5.78, 30.65], [-0.96, 3.79, 30.93]], "relaxed_positions_A": [[-1.28, 3.73, 6.84], [-3.84, 2.08, 7.62], [-3.85, 7.06, 7.47], [-1.28, 1.16, 9.21], [-1.29, 6.07, 9.26], [-3.84, 4.01, 10.05], [-3.84, 8.0, 11.5], [-1.28, 2.05, 12.21], [-1.28, 5.27, 12.45], [-3.84, 2.82, 13.94], [-3.84, 6.04, 14.17], [-1.28, 0.15, 14.87], [-1.28, 4.2, 16.3], [-3.84, 1.99, 16.99], [-3.84, 6.86, 17.23], [-1.28, 1.23, 18.72], [-1.28, 6.1, 18.95], [-3.84, 3.89, 19.65], [-3.84, 7.94, 21.08], [-1.28, 2.05, 21.77], [-1.28, 5.27, 22.01], [-3.84, 2.82, 23.5], [-3.84, 6.04, 23.73], [-1.13, 0.23, 24.46], [-0.94, 4.42, 25.74], [-3.97, 1.93, 26.43], [-3.69, 6.77, 26.81], [-1.63, 2.03, 28.36], [-1.53, 5.44, 28.91], [-4.38, 4.15, 29.5], [-6.4, 3.73, 6.84], [-8.96, 2.08, 7.62], [-8.97, 7.06, 7.47], [-6.4, 1.16, 9.21], [-6.41, 6.07, 9.26], [-8.96, 4.01, 10.05], [-8.96, 8.0, 11.5], [-6.4, 2.05, 12.21], [-6.4, 5.27, 12.45], [-8.96, 2.82, 13.94], [-8.96, 6.04, 14.17], [-6.4, 0.15, 14.87], [-6.4, 4.2, 16.3], [-8.96, 1.99, 16.99], [-8.96, 6.86, 17.23], [-6.4, 1.23, 18.72], [-6.4, 6.1, 18.95], [-8.96, 3.89, 19.65], [-8.96, 7.94, 21.08], [-6.4, 2.05, 21.77], [-6.4, 5.27, 22.01], [-8.96, 2.82, 23.5], [-8.96, 6.04, 23.73], [-6.63, 0.08, 24.72], [-6.5, 4.17, 25.72], [-9.07, 1.98, 26.52], [-9.23, 7.48, 28.27], [-5.83, 0.99, 28.61], [-6.51, 6.09, 28.22], [-8.47, 3.83, 28.95], [-6.78, 2.01, 54.39], [-7.28, 4.03, 54.6], [-10.15, 4.03, 53.94], [-8.5, 4.03, 52.86], [-7.86, 2.01, 52.75], [-9.99, 4.02, 51.38], [-7.3, 4.03, 50.98], [-6.71, 1.99, 50.8], [-9.08, 4.03, 49.58], [-8.52, 2.0, 49.46], [-5.82, 2.03, 48.99], [-7.39, 1.96, 47.67], [-7.99, 4.03, 47.67], [-5.82, 2.02, 46.35], [-8.52, 2.0, 45.88], [-9.08, 4.02, 45.76], [-6.71, 2.01, 44.51], [-7.26, 4.03, 44.39], [-9.97, 4.01, 43.93], [-8.4, 4.08, 42.61], [-7.8, 2.01, 42.61], [-9.97, 4.01, 41.29], [-7.26, 4.03, 40.82], [-6.71, 2.0, 40.7], [-9.08, 4.03, 39.45], [-8.52, 2.0, 39.33], [-5.82, 2.03, 38.87], [-7.39, 1.96, 37.55], [-7.99, 4.03, 37.55], [-5.82, 2.02, 36.23], [-8.52, 2.0, 35.76], [-9.08, 4.02, 35.64], [-6.84, 2.01, 34.5], [-7.25, 4.06, 34.37], [-9.98, 4.01, 33.78], [-8.2, 4.05, 32.41], [-7.95, 1.98, 32.72], [-9.53, 4.12, 31.05], [-6.7, 3.75, 31.04], [-6.01, 2.0, 31.69], [-1.66, 8.08, 54.39], [-2.16, 2.01, 54.6], [-5.03, 2.01, 53.94], [-3.38, 2.01, 52.86], [-2.74, 8.08, 52.75], [-4.87, 2.0, 51.38], [-2.18, 2.01, 50.98], [-1.59, 8.06, 50.8], [-3.96, 2.0, 49.58], [-3.4, 8.07, 49.46], [-0.7, 8.1, 48.99], [-2.27, 8.03, 47.67], [-2.87, 2.01, 47.67], [-0.7, 8.09, 46.35], [-3.4, 8.07, 45.88], [-3.96, 2.0, 45.76], [-1.59, 8.08, 44.51], [-2.14, 2.01, 44.39], [-4.85, 1.98, 43.93], [-3.28, 2.05, 42.61], [-2.68, 8.08, 42.61], [-4.85, 1.99, 41.29], [-2.14, 2.01, 40.82], [-1.59, 8.07, 40.7], [-3.96, 2.0, 39.45], [-3.4, 8.07, 39.33], [-0.7, 8.1, 38.87], [-2.27, 8.03, 37.55], [-2.87, 2.01, 37.55], [-0.7, 8.09, 36.23], [-3.4, 8.07, 35.76], [-3.96, 2.0, 35.64], [-1.63, 8.06, 34.42], [-2.24, 2.0, 34.28], [-5.04, 2.0, 33.51], [-3.05, 1.95, 32.25], [-2.64, 8.04, 32.51], [-4.34, 1.97, 30.73], [-1.52, 2.02, 30.95], [-1.19, 7.91, 30.94], [-6.78, 6.05, 54.39], [-7.28, 8.08, 54.6], [-10.15, 8.08, 53.94], [-8.5, 8.08, 52.86], [-7.86, 6.06, 52.75], [-9.99, 8.06, 51.38], [-7.3, 8.08, 50.98], [-6.71, 6.04, 50.8], [-9.08, 8.07, 49.58], [-8.52, 6.05, 49.46], [-5.82, 6.08, 48.99], [-7.39, 6.01, 47.67], [-7.99, 8.08, 47.67], [-5.82, 6.07, 46.35], [-8.52, 6.05, 45.88], [-9.08, 8.06, 45.76], [-6.71, 6.06, 44.51], [-7.26, 8.08, 44.39], [-9.97, 8.05, 43.93], [-8.4, 8.12, 42.61], [-7.8, 6.05, 42.61], [-9.97, 8.06, 41.29], [-7.26, 8.08, 40.82], [-6.71, 6.05, 40.7], [-9.08, 8.07, 39.45], [-8.52, 6.05, 39.33], [-5.82, 6.08, 38.87], [-7.39, 6.01, 37.55], [-7.99, 8.08, 37.55], [-5.82, 6.07, 36.23], [-8.52, 6.05, 35.76], [-9.08, 8.06, 35.64], [-6.71, 6.07, 34.42], [-7.28, 8.05, 34.36], [-9.99, 8.1, 33.77], [-8.44, 8.12, 32.47], [-7.67, 6.1, 32.46], [-9.57, 7.89, 30.87], [-6.7, 0.23, 31.02], [-6.46, 6.38, 30.8], [-1.66, 4.03, 54.39], [-2.16, 6.05, 54.6], [-5.03, 6.05, 53.94], [-3.38, 6.06, 52.86], [-2.74, 4.04, 52.75], [-4.87, 6.04, 51.38], [-2.18, 6.06, 50.98], [-1.59, 4.02, 50.8], [-3.96, 6.05, 49.58], [-3.4, 4.03, 49.46], [-0.7, 4.05, 48.99], [-2.27, 3.99, 47.67], [-2.87, 6.05, 47.67], [-0.7, 4.05, 46.35], [-3.4, 4.03, 45.88], [-3.96, 6.04, 45.76], [-1.59, 4.03, 44.51], [-2.14, 6.06, 44.39], [-4.85, 6.03, 43.93], [-3.28, 6.1, 42.61], [-2.68, 4.03, 42.61], [-4.85, 6.04, 41.29], [-2.14, 6.06, 40.82], [-1.59, 4.02, 40.7], [-3.96, 6.05, 39.45], [-3.4, 4.03, 39.33], [-0.7, 4.05, 38.87], [-2.27, 3.99, 37.55], [-2.87, 6.05, 37.55], [-0.7, 4.05, 36.23], [-3.4, 4.03, 35.76], [-3.96, 6.04, 35.64], [-1.58, 4.05, 34.41], [-2.11, 6.05, 34.34], [-4.83, 6.08, 33.81], [-3.28, 6.05, 32.44], [-2.71, 4.05, 32.53], [-4.64, 6.09, 31.07], [-1.79, 6.0, 30.8], [-1.14, 4.02, 31.09]], "largest_force_eV_per_A": 0.055}, "notes_on_the_results": {"warnings": ["The slab of Ta₃N₅ carries a field, by which its levels are put 0.23 eV lower at the interface than in its middle. The values are less sure for that.", "In r²SCAN's narrower gaps the two crystals' bands overlap, so charge that passes between them may make the offsets too small.", "The joined cell has rearranged, moving an atom of Sr in Sr₂Si by 1.6 Å and an atom of Ta in Ta₃N₅ by 1.3 Å, and another search could end elsewhere."]}, "run_times": ["structure search with the learned potential PET-MAD and D3 (220 atoms): 523 s on 16 vCPUs (AMD EPYC).", "r²SCAN+rVV10 potentials and edges of a bulk crystal in our DFT code, 2 runs (12 to 16 atoms): 6 s each on 16 vCPUs (AMD EPYC).", "HSE06 band edges of a bulk crystal in our DFT code, 2 runs (12 to 16 atoms): 10 to 13 s each on 16 vCPUs (AMD EPYC).", "r²SCAN+rVV10 relaxation of a slab in our DFT code, 3 runs (60 to 220 atoms): 64 to 1,971 s each on 16 vCPUs (AMD EPYC).", "r²SCAN+rVV10 single point of a slab in our DFT code, 3 runs (60 to 220 atoms): 31 to 478 s each on 16 vCPUs (AMD EPYC, Intel Xeon)."]}